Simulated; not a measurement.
{"material": "amorphous Si₆₁Al₃₉ oxide", "family": "silicate, aluminate and oxynitride glasses", "design": {"Al": 39, "Mg": 0, "Sr": 0, "La": 0, "Y": 0, "Sc": 0, "Ta": 0, "Ti": 0, "nitrogen": 0}, "nominal_atomic_percent": {"Si": 21.75, "Al": 13.9, "O": 64.35}, "method": "One small cell of this glass, which a learned potential quenched from the melt. r²SCAN in the DFT code relaxed the atoms without spin, in a cell whose volume the potential had set, and HSE06 was run on the result. A gap lies between a cell's highest filled and lowest empty levels at Γ, so tail and defect states count. The formation energy is from the elements' crystals and O₂ and N₂ molecules, with no correction. The quench is many orders of magnitude faster than any real melt's, and the glass has no hydrogen or pores, so a deposited film may be denser or lighter. This composition may crystallise or unmix when it is really melted.", "check_against_measurements": "None of these values has been checked against measurements.", "atoms_in_the_cell": {"Al": 12, "O": 54, "Si": 18}, "shows_crystalline_order": false, "formation_energy_ev_per_atom": -2.96, "r2scan_gap_ev": 5.032, "hse06_gap_ev": 6.135, "relaxation": {"converged": true, "steps": 5, "energy_change_ev": -0.071, "largest_force_left_ev_per_angstrom": 0.02}, "structure_from_the_learned_potential": {"cubic_cell_side_angstrom": 10.554, "positions_angstrom": {"Al": [[5.547, 1.724, 10.535], [9.301, 4.566, 10.044], [5.728, 4.241, 1.72], [8.329, 8.122, 2.844], [7.087, 0.404, 2.585], [9.923, 0.407, 2.302], [4.488, 0.607, 8.17], [2.144, 9.031, 1.661], [4.483, 2.379, 3.192], [1.945, 1.198, 2.981], [5.615, 9.11, 1.269], [0.513, 6.226, 1.548]], "O": [[5.072, 1.308, 6.687], [3.857, 1.319, 9.719], [0.164, 7.473, 8.489], [2.359, 1.506, 1.313], [5.395, 5.464, 0.539], [2.463, 9.774, 10.5], [8.401, 1.632, 2.333], [1.643, 7.458, 1.571], [0.616, 3.619, 4.983], [4.021, 5.031, 8.889], [8.55, 8.193, 9.712], [8.127, 7.515, 4.406], [5.047, 4.487, 6.039], [4.845, 4.206, 3.382], [9.297, 1.54, 8.673], [9.759, 3.05, 0.107], [9.402, 7.185, 1.677], [7.022, 3.123, 7.107], [7.408, 5.557, 5.951], [6.162, 0.997, 8.842], [3.736, 0.717, 3.602], [5.976, 9.663, 3.222], [7.104, 7.978, 1.411], [0.323, 5.609, 10.417], [4.907, 8.697, 10.318], [8.549, 7.635, 7.055], [1.197, 1.482, 9.504], [6.181, 0.283, 1.004], [2.882, 7.4, 9.283], [4.03, 9.013, 5.02], [8.606, 9.838, 2.793], [2.604, 2.832, 3.484], [1.743, 5.519, 7.953], [4.824, 6.619, 4.474], [3.693, 9.654, 8.161], [1.147, 10.144, 2.575], [2.761, 5.071, 4.728], [6.011, 3.32, 9.895], [8.664, 2.946, 4.549], [6.175, 7.946, 6.217], [7.321, 4.091, 2.435], [10.178, 1.377, 6.134], [6.32, 1.852, 3.609], [3.767, 6.972, 6.877], [0.19, 1.528, 3.555], [10.022, 0.467, 0.563], [7.755, 0.65, 6.746], [0.946, 4.951, 2.686], [6.39, 5.365, 8.324], [8.077, 5.677, 0.042], [9.763, 9.766, 7.761], [9.714, 4.925, 8.375], [3.87, 9.076, 2.231], [4.961, 2.612, 1.492]], "Si": [[8.24, 7.212, 0.425], [6.558, 1.589, 7.314], [9.352, 8.29, 8.265], [4.668, 7.674, 5.719], [3.176, 6.219, 8.205], [4.394, 9.766, 3.642], [10.159, 2.38, 4.859], [4.376, 5.081, 4.68], [3.543, 8.829, 9.519], [2.401, 0.943, 10.403], [0.392, 5.887, 8.739], [7.696, 2.783, 3.261], [5.487, 4.822, 9.598], [9.28, 0.689, 7.315], [10.172, 1.636, 10.039], [1.694, 4.174, 3.885], [6.47, 4.621, 6.868], [7.585, 7.176, 5.868]]}}, "structure_relaxed_by_dft": {"cubic_cell_side_angstrom": 10.554, "positions_angstrom": {"Al": [[5.545, 1.734, 10.529], [9.322, 4.572, 10.029], [5.723, 4.263, 1.76], [8.329, 8.119, 2.843], [7.097, 0.399, 2.588], [9.926, 0.414, 2.296], [4.509, 0.6, 8.168], [2.145, 9.032, 1.651], [4.498, 2.36, 3.187], [1.947, 1.19, 2.971], [5.613, 9.119, 1.248], [0.551, 6.217, 1.541]], "O": [[5.079, 1.305, 6.682], [3.862, 1.307, 9.714], [0.157, 7.487, 8.484], [2.361, 1.494, 1.307], [5.393, 5.462, 0.551], [2.463, 9.774, 10.497], [8.401, 1.631, 2.322], [1.678, 7.449, 1.563], [0.625, 3.608, 5.0], [3.992, 5.036, 8.912], [8.541, 8.182, 9.713], [8.116, 7.514, 4.407], [5.032, 4.483, 6.08], [4.863, 4.177, 3.431], [9.296, 1.555, 8.673], [9.768, 3.059, 0.109], [9.416, 7.192, 1.682], [7.01, 3.14, 7.136], [7.379, 5.558, 5.951], [6.164, 0.995, 8.842], [3.752, 0.706, 3.601], [5.988, 9.65, 3.225], [7.106, 7.962, 1.411], [0.309, 5.625, 10.408], [4.909, 8.721, 10.29], [8.528, 7.625, 7.065], [1.207, 1.5, 9.481], [6.177, 0.29, 1.016], [2.887, 7.406, 9.273], [4.026, 8.998, 5.007], [8.612, 9.838, 2.791], [2.608, 2.825, 3.477], [1.728, 5.535, 7.928], [4.816, 6.597, 4.478], [3.678, 9.667, 8.133], [1.158, 10.136, 2.585], [2.761, 5.052, 4.737], [5.963, 3.315, 9.848], [8.671, 2.923, 4.546], [6.162, 7.956, 6.203], [7.32, 4.096, 2.458], [10.183, 1.37, 6.14], [6.332, 1.839, 3.603], [3.781, 6.954, 6.874], [0.193, 1.533, 3.551], [10.058, 0.474, 0.561], [7.75, 0.679, 6.744], [0.946, 4.947, 2.702], [6.362, 5.389, 8.346], [8.092, 5.667, 0.046], [9.737, 9.772, 7.764], [9.711, 4.936, 8.362], [3.88, 9.074, 2.222], [4.979, 2.633, 1.493]], "Si": [[8.255, 7.2, 0.426], [6.549, 1.605, 7.319], [9.335, 8.29, 8.268], [4.661, 7.661, 5.71], [3.163, 6.217, 8.203], [4.407, 9.752, 3.633], [10.164, 2.372, 4.862], [4.373, 5.063, 4.713], [3.537, 8.845, 9.499], [2.407, 0.951, 10.394], [0.382, 5.903, 8.725], [7.702, 2.777, 3.256], [5.459, 4.821, 9.611], [9.271, 0.697, 7.315], [10.19, 1.648, 10.031], [1.693, 4.166, 3.895], [6.458, 4.641, 6.904], [7.567, 7.172, 5.869]]}}, "run_times": ["a learned potential's quench at 7 K/ps in LAMMPS, 4 melts to a run, 4 runs (401 atoms): 2,753 to 4,219 s each on 4 vCPUs (AMD EPYC, Intel Xeon).", "a learned potential's quench of 6 small cells in LAMMPS (84 atoms): 186 s on 4 vCPUs (Intel Xeon).", "r²SCAN relaxation, 6 runs (76 to 84 atoms): 15 to 30 s each on 16 vCPUs (AMD EPYC, Intel Xeon).", "r²SCAN single point, 6 runs (76 to 84 atoms): 5 to 10 s each on 16 vCPUs (AMD EPYC, Intel Xeon).", "HSE06 single point, 6 runs (76 to 84 atoms): 11 to 61 s each on 16 vCPUs (AMD EPYC, Intel Xeon)."]}